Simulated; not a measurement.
{"formula": "Hf2(PO4)2(SeO4)", "space_group": "Cc", "property": "Bader charges", "method": {"name": "r²SCAN, with Bader's analysis of the density", "program": "our DFT code", "known_error": "In our tests on over 100 crystals, our DFT code's and VASP's mean charges of an element differed by 0.01 e in the median, and by about 0.3 e at most, in perchlorates, where our DFT code's match a calculation with all the electrons."}, "notes": ["Sites are numbered by element in the order of the structure's list, and are given only where an element's atoms differ by 0.05 e or more.", "A Bader charge is not an oxidation state: in a salt it's usually smaller, and in an alloy it also counts how the atoms share the space.", "Our own script averages the atoms' charges, and gives any maximum of the density on a bond between two like atoms of a non-metal or metalloid to those atoms.", "The values leave out spin–orbit coupling.", "The remaining notes are on the crystal's structure and ground state.", "The gap in r²SCAN is typically 20 to 30% too narrow, by our tests."], "structure": {"cell": {"a": 15.442, "b": 8.964, "c": 9.235, "beta": 124.06}, "sites": [["Hf", "4a", 0, 0.2312, 0], ["Hf", "4a", 0.2149, 0.2538, 0.6418], ["P", "4a", 0.1117, 0.0278, 0.8258], ["P", "4a", 0.2473, 0.394, 0.3248], ["Se", "4a", 0.4584, 0.0964, 0.8064], ["O", "4a", 0.032, 0.0687, 0.1691], ["O", "4a", 0.0478, 0.1243, 0.8707], ["O", "4a", 0.0615, 0.3224, 0.4691], ["O", "4a", 0.1467, 0.3216, 0.173], ["O", "4a", 0.1696, 0.1284, 0.7741], ["O", "4a", 0.1862, 0.0719, 0.4803], ["O", "4a", 0.2548, 0.3685, 0.4962], ["O", "4a", 0.2425, 0.4373, 0.7897], ["O", "4a", 0.3451, 0.3292, 0.3436], ["O", "4a", 0.3637, 0.1678, 0.814], ["O", "4a", 0.4623, 0.0831, 0.3306], ["O", "4a", 0.4433, 0.1259, 0.6201]], "relaxed_in": "r²SCAN", "starting_structure": "a guess, made by putting other elements into another crystal's structure, and relaxing or resizing it with learned potentials"}, "values": {"mean_charges_e": {"Hf": 2.85, "P": 3.92, "Se": 3.15, "O": -1.39}, "charges_of_unlike_sites_e": {"O1": -1.5, "O2": -1.49, "O3": -1.18, "O4": -1.52, "O5": -1.51, "O6": -1.53, "O7": -1.51, "O8": -1.5, "O9": -1.51, "O10": -1.15, "O11": -1.15, "O12": -1.15}, "mean_basin_volumes_Å3": {"Hf": 10.0, "P": 2.8, "Se": 8.0, "O": 17.1}}, "ground_state": {"method": "r²SCAN", "program": "our DFT code", "energy_above_hull_meV_per_atom": 0, "magnetic_order": "none"}, "notes_on_the_results": {"notes": ["The basins leave out 10% of the cell, where the density is under 0.001 electrons per bohr³."]}, "run_times": {"this_property": ["Our DFT code, r²SCAN single point with Bader charges (34 atoms, 72 k-points): 47 s on 16 vCPUs (AMD EPYC)."]}}